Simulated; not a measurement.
{"series": "Wet etching by OH⁻, with 3 further water molecules: MO(OH)₂–NHMO(OH)₂", "what_changes": "the element M", "about": "These values are gathered from the members' own records, and the series may have further members that aren't given here. A pair of members is compared in the methods that have both. The methods disagree on it if two put it in opposite orders, each by more than any stated margin, and it's otherwise too close to tell if one is within that margin. Signs are counted likewise. A percentage is null where the mean size is within the margin. Agreement between methods doesn't show that they're right.", "quantities": [{"quantity": "the free-energy barrier at 25 °C, in kJ/mol, as the largest rise from the separate reactants, their complex or an intermediate", "methods_and_checks": ["Each cluster is a free molecule, whose name gives the bond that breaks after a dash, or as atoms 1 and 2 of its SMILES, and one step's rate isn't a film's etch rate. The functionals' values are def2-TZVPD single points by PySCF 2.15.1, in SMD water unless another continuum is named, on B3LYP-D4's structures, which a learned potential proposed, and with B3LYP-D4's vibrations. Any CCSD(T) is Psi4 1.11's DLPNO, with MP2's correction to the basis limit and ωB97M-V's solvation. The separate reactants are the cluster alone, and the etchant with its waters, each at 1 mol/L but for water, which is pure. Every method's barrier is along the path whose top is the lowest found by ωB97M-V, though it may start from a minimum beside that path, and every method's highest free energy is on that same path, which needn't be the lowest by the other methods. These calculations missed their check against measurements. ωB97M-V's barriers are 13 kJ/mol (17%) off on average for molecules in water, and order 49 of 53 clearly different pairs rightly, but its differences are about as far off as the measured ones are large. Against films' etch rates it's 27 kJ/mol (30%) off for Si, Ge and their compounds, and 44 (54%) too low for metals' oxides. It orders only 24 of 35 clear pairs of films rightly, and wrongly makes nitride faster than silica in dilute HF, and Ge slower than Si in H₂O₂.", "A metal starts with at most four neighbours here, fewer than it has in many solids, and so may react far more easily than its film. Its levels include its uptake of water, which is taken to be fast, so they aren't like for like with a nonmetal's. It can take up only the case's own few waters, which it shares with any second metal, so it may still have too few.", "Water's own path also runs in such a bath, so a barrier above water's doesn't mean that this etchant slows the step."], "members": [{"member": "NbO(OH)₂–NHNbO(OH)₂", "note": "Hydrolysis.", "ωB97M-V": 25.6, "PBE0-D3(BJ)": 30.6, "r²SCAN-D4": 25.4, "LC-ωPBE-D3(BJ)": 26.8, "ωB97M-V in C-PCM": 20.7}, {"member": "TaO(OH)₂–NHTaO(OH)₂", "note": "Hydrolysis.", "ωB97M-V": 41.9, "PBE0-D3(BJ)": 37.4, "r²SCAN-D4": 37.6, "LC-ωPBE-D3(BJ)": 45.3, "ωB97M-V in C-PCM": 40.2}], "agreement": {"margin": 4.0, "all methods": {"on_each_member's_sign": {"agree": 2, "disagree": 0}, "on_each_pair's_order": {"agree": 1, "disagree": 0}}, "PBE0-D3(BJ) against ωB97M-V": {"on_each_member's_sign": {"agree": 2, "disagree": 0}, "on_each_pair's_order": {"agree": 1, "disagree": 0}, "mean_difference": 0.25, "mean_absolute_difference_as_percent_of_the_mean_size": 14.1, "mean_absolute_difference_in_changes_between_members_as_percent_of_their_mean_size": 58.3}, "r²SCAN-D4 against ωB97M-V": {"on_each_member's_sign": {"agree": 2, "disagree": 0}, "on_each_pair's_order": {"agree": 1, "disagree": 0}, "mean_difference": -2.25, "mean_absolute_difference_as_percent_of_the_mean_size": 6.7, "mean_absolute_difference_in_changes_between_members_as_percent_of_their_mean_size": 25.2}, "LC-ωPBE-D3(BJ) against ωB97M-V": {"on_each_member's_sign": {"agree": 2, "disagree": 0}, "on_each_pair's_order": {"agree": 1, "disagree": 0}, "mean_difference": 2.3, "mean_absolute_difference_as_percent_of_the_mean_size": 6.8, "mean_absolute_difference_in_changes_between_members_as_percent_of_their_mean_size": 13.5}, "ωB97M-V in C-PCM against ωB97M-V": {"on_each_member's_sign": {"agree": 2, "disagree": 0}, "on_each_pair's_order": {"agree": 1, "disagree": 0}, "mean_difference": -3.3, "mean_absolute_difference_as_percent_of_the_mean_size": 9.8, "mean_absolute_difference_in_changes_between_members_as_percent_of_their_mean_size": 19.6}}}, {"quantity": "the path's highest free energy above the separate reactants at 25 °C, in kJ/mol", "methods_and_checks": ["Each cluster is a free molecule, whose name gives the bond that breaks after a dash, or as atoms 1 and 2 of its SMILES, and one step's rate isn't a film's etch rate. The functionals' values are def2-TZVPD single points by PySCF 2.15.1, in SMD water unless another continuum is named, on B3LYP-D4's structures, which a learned potential proposed, and with B3LYP-D4's vibrations. Any CCSD(T) is Psi4 1.11's DLPNO, with MP2's correction to the basis limit and ωB97M-V's solvation. The separate reactants are the cluster alone, and the etchant with its waters, each at 1 mol/L but for water, which is pure. Every method's barrier is along the path whose top is the lowest found by ωB97M-V, though it may start from a minimum beside that path, and every method's highest free energy is on that same path, which needn't be the lowest by the other methods. These calculations missed their check against measurements. ωB97M-V's barriers are 13 kJ/mol (17%) off on average for molecules in water, and order 49 of 53 clearly different pairs rightly, but its differences are about as far off as the measured ones are large. Against films' etch rates it's 27 kJ/mol (30%) off for Si, Ge and their compounds, and 44 (54%) too low for metals' oxides. It orders only 24 of 35 clear pairs of films rightly, and wrongly makes nitride faster than silica in dilute HF, and Ge slower than Si in H₂O₂.", "A metal starts with at most four neighbours here, fewer than it has in many solids, and so may react far more easily than its film. Its levels include its uptake of water, which is taken to be fast, so they aren't like for like with a nonmetal's. It can take up only the case's own few waters, which it shares with any second metal, so it may still have too few.", "Water's own path also runs in such a bath, so a barrier above water's doesn't mean that this etchant slows the step."], "members": [{"member": "NbO(OH)₂–NHNbO(OH)₂", "ωB97M-V": -97.2, "PBE0-D3(BJ)": -69.7, "r²SCAN-D4": -94.2, "LC-ωPBE-D3(BJ)": -93.3, "ωB97M-V in C-PCM": -131.9}, {"member": "TaO(OH)₂–NHTaO(OH)₂", "ωB97M-V": -134.7, "PBE0-D3(BJ)": -105.4, "r²SCAN-D4": -128.6, "LC-ωPBE-D3(BJ)": -133.1, "ωB97M-V in C-PCM": -183.5}], "agreement": {"margin": 4.0, "all methods": {"on_each_member's_sign": {"agree": 2, "disagree": 0}, "on_each_pair's_order": {"agree": 1, "disagree": 0}}, "PBE0-D3(BJ) against ωB97M-V": {"on_each_member's_sign": {"agree": 2, "disagree": 0}, "on_each_pair's_order": {"agree": 1, "disagree": 0}, "mean_difference": 28.4, "mean_absolute_difference_as_percent_of_the_mean_size": 24.5, "mean_absolute_difference_in_changes_between_members_as_percent_of_their_mean_size": 4.8}, "r²SCAN-D4 against ωB97M-V": {"on_each_member's_sign": {"agree": 2, "disagree": 0}, "on_each_pair's_order": {"agree": 1, "disagree": 0}, "mean_difference": 4.55, "mean_absolute_difference_as_percent_of_the_mean_size": 3.9, "mean_absolute_difference_in_changes_between_members_as_percent_of_their_mean_size": 8.3}, "LC-ωPBE-D3(BJ) against ωB97M-V": {"on_each_member's_sign": {"agree": 2, "disagree": 0}, "on_each_pair's_order": {"agree": 1, "disagree": 0}, "mean_difference": 2.75, "mean_absolute_difference_as_percent_of_the_mean_size": 2.4, "mean_absolute_difference_in_changes_between_members_as_percent_of_their_mean_size": 6.1}, "ωB97M-V in C-PCM against ωB97M-V": {"on_each_member's_sign": {"agree": 2, "disagree": 0}, "on_each_pair's_order": {"agree": 1, "disagree": 0}, "mean_difference": -41.8, "mean_absolute_difference_as_percent_of_the_mean_size": 36.0, "mean_absolute_difference_in_changes_between_members_as_percent_of_their_mean_size": 37.6}}}]}